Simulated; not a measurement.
{"material": "amorphous Si₁₈Ge₁₇S₆₅", "family": "chalcogenide glasses", "design": {"Ge": 17, "As": 0, "Sb": 0, "Si": 18, "Ga": 0, "chalcogens": {"S": 100}}, "nominal_atomic_percent": {"Si": 18, "Ge": 17, "S": 65.0}, "method": "One small cell of this glass, which a learned potential quenched from the melt. r²SCAN-D3 in the DFT code relaxed the atoms without spin, in a cell whose volume the potential had set, and HSE06 was run on the result. A gap lies between a cell's highest filled and lowest empty levels at Γ. The gap without tail states leaves about four orbitals per hundred atoms out of each band. The formation energy is from the elements' crystals, with no correction. The quench is many orders of magnitude faster than any real melt's, and the glass has no hydrogen or pores, so a deposited film may be denser or lighter. This composition may crystallise or unmix when it is really melted. In tests r²SCAN-D3 lowered the potential's resting cells by 20 to 75 meV/atom, so the potential's structures are approximate.", "check_against_measurements": "None of these values has been checked against measurements.", "atoms_in_the_cell": {"Ge": 14, "S": 52, "Si": 14}, "shows_crystalline_order": false, "formation_energy_ev_per_atom": -0.455, "r2scan_gap_ev": 0.023, "r2scan_gap_without_tail_states_ev": 2.751, "hse06_gap_ev": 0.043, "hse06_gap_without_tail_states_ev": 3.468, "relaxation": {"converged": true, "steps": 11, "energy_change_ev": -0.829, "largest_force_left_ev_per_angstrom": 0.039}, "structure_from_the_learned_potential": {"cubic_cell_side_angstrom": 13.517, "positions_angstrom": {"Ge": [[1.853, 2.012, 5.834], [9.928, 7.786, 10.3], [0.233, 12.415, 6.082], [7.507, 13.025, 3.114], [12.62, 7.737, 1.401], [8.046, 11.959, 12.505], [13.265, 9.444, 6.242], [9.849, 9.366, 7.161], [7.508, 7.975, 2.515], [13.238, 8.133, 9.044], [3.185, 4.148, 3.222], [13.169, 1.929, 7.682], [5.735, 12.617, 1.379], [7.712, 1.213, 6.007]], "S": [[12.352, 13.394, 7.544], [9.718, 2.163, 11.561], [10.46, 9.503, 11.622], [9.857, 0.818, 5.539], [4.751, 3.267, 8.573], [10.323, 3.908, 4.008], [3.748, 8.795, 11.387], [3.875, 6.271, 3.93], [6.345, 13.344, 12.856], [6.4, 13.201, 5.087], [13.12, 3.549, 11.923], [11.765, 9.954, 8.193], [1.645, 10.809, 2.734], [5.249, 3.891, 2.132], [1.796, 11.589, 13.133], [12.225, 6.73, 12.841], [1.62, 0.064, 4.75], [8.818, 12.454, 10.454], [7.295, 9.884, 12.918], [9.439, 11.755, 3.188], [12.33, 9.985, 0.794], [3.719, 2.978, 5.211], [4.75, 10.595, 1.206], [9.908, 12.664, 0.007], [8.004, 1.686, 2.67], [11.433, 1.352, 2.398], [13.376, 3.016, 5.734], [9.962, 8.604, 5.038], [13.197, 4.375, 1.792], [1.772, 6.24, 10.949], [9.502, 8.307, 1.486], [7.555, 1.209, 8.228], [8.579, 8.163, 8.544], [0.195, 9.371, 11.013], [8.702, 11.197, 6.598], [1.64, 8.122, 0.475], [12.214, 0.218, 10.983], [7.582, 4.782, 8.951], [5.149, 5.41, 11.477], [11.622, 6.568, 9.594], [11.788, 3.16, 8.923], [8.662, 6.78, 11.866], [5.847, 7.341, 1.187], [6.888, 9.74, 3.804], [1.825, 1.7, 8.071], [7.432, 6.132, 3.772], [7.08, 3.338, 5.757], [4.53, 6.745, 8.6], [1.428, 10.85, 7.092], [12.371, 11.147, 4.902], [3.742, 0.132, 1.858], [10.204, 4.137, 0.544]], "Si": [[6.754, 3.148, 7.861], [1.734, 8.195, 11.796], [2.997, 11.737, 1.385], [12.152, 4.718, 13.449], [9.011, 8.605, 12.91], [11.329, 3.464, 2.21], [3.812, 6.816, 10.601], [9.83, 1.85, 3.712], [10.191, 0.085, 11.615], [11.717, 2.29, 10.872], [0.879, 10.144, 0.872], [5.528, 5.051, 9.417], [5.561, 5.87, 2.745], [8.774, 10.349, 4.641]]}}, "structure_relaxed_by_dft": {"cubic_cell_side_angstrom": 13.517, "positions_angstrom": {"Ge": [[1.82, 2.031, 5.98], [9.881, 7.734, 10.313], [0.336, 12.411, 6.07], [7.502, 13.045, 3.046], [13.044, 7.626, 1.416], [8.097, 11.888, 12.366], [13.277, 9.543, 6.422], [9.701, 9.465, 7.274], [7.418, 7.954, 2.436], [13.09, 8.248, 8.996], [3.339, 4.197, 3.526], [13.095, 1.945, 7.669], [5.803, 12.694, 1.257], [7.606, 1.141, 5.993]], "S": [[12.32, 13.433, 7.342], [9.721, 2.081, 11.531], [10.512, 9.352, 11.729], [9.77, 0.837, 5.635], [4.722, 3.217, 8.682], [10.337, 3.914, 3.994], [3.772, 8.899, 11.244], [3.812, 6.347, 3.931], [6.456, 13.353, 12.744], [6.316, 13.167, 4.952], [13.173, 3.392, 11.948], [11.611, 10.116, 8.25], [1.806, 10.91, 2.759], [4.988, 3.914, 2.02], [1.744, 11.831, 13.179], [12.4, 6.633, 12.915], [1.752, 0.122, 4.855], [8.904, 12.364, 10.347], [7.209, 9.874, 12.665], [9.312, 11.701, 3.206], [12.402, 9.914, 0.965], [3.735, 2.956, 5.35], [4.82, 10.715, 1.144], [9.937, 12.548, 13.449], [8.133, 1.633, 2.607], [11.622, 1.259, 2.642], [13.414, 3.132, 5.78], [9.989, 8.706, 5.15], [13.398, 4.217, 1.831], [1.766, 6.363, 10.925], [9.376, 8.268, 1.403], [7.346, 1.037, 8.199], [8.454, 8.329, 8.699], [0.211, 9.523, 10.907], [8.349, 11.12, 6.631], [1.786, 8.351, 0.398], [12.279, 0.145, 10.981], [7.575, 4.692, 8.97], [5.074, 5.433, 11.48], [11.565, 6.592, 9.494], [11.633, 3.041, 8.891], [8.53, 6.725, 11.801], [5.696, 7.414, 1.112], [6.762, 9.543, 3.886], [1.746, 1.749, 8.2], [7.379, 6.02, 3.557], [7.004, 3.282, 5.809], [4.56, 6.736, 8.559], [1.42, 10.883, 7.252], [12.566, 11.091, 4.848], [3.904, 0.298, 1.745], [10.39, 4.034, 0.612]], "Si": [[6.698, 3.043, 7.917], [1.745, 8.345, 11.706], [3.072, 11.891, 1.36], [12.319, 4.625, 13.494], [8.894, 8.558, 12.837], [11.504, 3.369, 2.298], [3.815, 6.893, 10.548], [9.912, 1.825, 3.783], [10.238, 0.0, 11.562], [11.734, 2.219, 10.879], [0.904, 10.327, 0.91], [5.521, 5.041, 9.44], [5.467, 5.912, 2.615], [8.614, 10.295, 4.675]]}}, "run_times": ["a learned potential's quench at 0.5 K/ps in LAMMPS, 4 melts to a run, 4 runs (400 atoms): 4,416 to 6,296 s each on 4 vCPUs (AMD EPYC, Intel Xeon).", "a learned potential's quench of 6 small cells in LAMMPS (80 atoms): 182 s on 4 vCPUs (AMD EPYC).", "r²SCAN-D3 relaxation, 6 runs (78 to 82 atoms): 107 to 211 s each on 16 vCPUs (AMD EPYC, Intel Xeon).", "r²SCAN-D3 single point, 6 runs (78 to 82 atoms): 7 to 20 s each on 16 vCPUs (AMD EPYC, Intel Xeon).", "HSE06 single point, 5 runs (78 to 82 atoms): 17 to 42 s each on 16 vCPUs (AMD EPYC, Intel Xeon).", "HSE06 single point (80 atoms): 193 s on 16 vCPUs (Intel Xeon)."]}